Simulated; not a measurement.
{"material": "Cmmm Nb₅B₆(010) on Fm-3m Rb₂PbCl₆(100)", "family": "metals on semiconductors and insulators", "design": {"substrate": "Rb2PbCl6", "film": "Nb5B6", "fit": 1}, "method": "Our DFT code. r²SCAN+rVV10 with PAW at 480 eV and a dipole correction, on two stoichiometric slabs that meet at one interface, in vacuum. A metal's slab is about 12 Å thick, and another's about 18 to 22 Å, or less in the densest crystals. The learned potential PET-MAD, with D3, thins the strained film, relaxes each slab's far face, and searches the placings of a few stored endings. It moves a magnetic metal, and some other magnets, only as a whole, and those thin as a usual metal does. For up to three pairs of endings, DFT then relaxes up to 6 Å on each side of the interface, with the rest of the film rigid, and the same atoms of each slab alone. The values are those of the pair with the highest work of separation less the cost of its two cuts, which is the potential's less what the bare slabs gain in DFT. Band edges are the unstrained bulk crystals' in HSE06, plus spin–orbit shifts from r²SCAN in VASP where an element is as heavy as Cu (in a magnet, only with Se, Br, Te or I). They are lined up by the atoms' potentials in each slab's middle, and followed to the interface along any field there. Where a metal's carriers enter r²SCAN's own bands, they are read just behind the relaxed atoms. The crystals were relaxed once beforehand in VASP's r²SCAN+rVV10, and PET-MAD ranked their faces.", "check_against_measurements": {"summary": "The barriers were compared with published measurements on 249 pairs, whatever face was measured and with a pair's two barriers related by its measured gap, and were 0.45 eV off for electrons and 0.53 for holes (root mean square), with the largest misses on wide gaps. Their differences between two substrates under one metal beat predicting none, though for electrons only narrowly without the gaps of over 5 eV, but those between two metals on one substrate didn't: they were 0.44 eV off against 0.38, though 70% of those measured at 0.2 eV or more had the right sign. The works were compared with those of 62 pairs, mostly from liquid drops on ceramics or glass and then raised by 28% (the median by which the solid metals' calculated surface energies exceed their liquids' measured surface tensions), and were 0.76 J/m² too high on average, most of all on nitrides, SiC and diamond, and their differences were worse than predicting none (1.04 against 0.54 J/m²). The dipole is unchecked. Where two metals' barriers were calculated to differ by 0.65 eV or more, the measured difference was typically a third of that, so a ranking of metals is the calculation's, and may not hold in real contacts. The 25 electron barriers that were calculated at 0.6 eV or less, with 1.5 eV or more for holes, were 0.5 eV too low on average. About a fifth of the library was added after this comparison: most of its magnets, ordered alloys and semimetals, every crystal of over 24 atoms, and those with Pr, Nd or a noble gas. Eleven electron barriers with those metals, seven of them Cr's, were then 0.77 eV off, or 0.43 without Cr on BN, which was 2.2 eV too low. Three more were stopped unfinished.", "properties": {"electron barrier": {"bar": "missed, with an error in a change of substrate of 0.63 eV, against a bar of 0.40 and 1.31 for predicting no change", "least_change_taken_as_resolved": "0.65 eV"}, "hole barrier": {"bar": "missed, with an error in a change of substrate of 0.80 eV, against a bar of 0.40 and 1.71 for predicting no change", "least_change_taken_as_resolved": "0.8 eV"}}, "failed": {"a barrier's change between two metals on one substrate": "an error of 0.44 eV, against a bar of 0.40 and 0.38 for predicting no change", "work of separation": "an error in a change of 1.04 J/m², against a bar of 0.45 and 0.54 for predicting no change"}}, "known_limit": "Against measurements of liquid metals on crystals with a gap, this method's works of separation did worse than predicting no change. They are those of ideal, clean faces, and can be many times the measured ones, above all on diamond, SiC and nitrides. Our DFT code often warns that a k-mesh, which is shifted off Γ, lacks the crystal's symmetry. For 107 bulk crystals with that warning, the HSE06 gaps were within 0.1 eV of VASP's. Its effect on the slabs is untested.", "no_result": "In the learned potential PET-MAD the two crystals' atoms mix at once, so the search found no abrupt interface.", "run_times": ["HSE06 band edges of a bulk crystal in our DFT code (9 atoms): 6 s on 16 vCPUs (AMD EPYC).", "r²SCAN+rVV10 potentials and edges of a bulk crystal in our DFT code (9 atoms): 5 s on 16 vCPUs (AMD EPYC)."]}